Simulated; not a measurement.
{"series": "Adsorption of water and the alcohols, ROH, on amorphous InGaZnO₄ with 6.9 OH per nm²", "what_changes": "the group R", "about": "These values are gathered from the members' own records, and the series may have further members that aren't given here. A pair of members is compared in the methods that have both. The methods disagree on it if two put it in opposite orders, each by more than any stated margin, and it's otherwise too close to tell if one is within that margin. Signs are counted likewise. A percentage is null where the mean size is within the margin. Agreement between methods doesn't show that they're right.", "quantities": [{"quantity": "adsorption energy, in eV", "methods_and_checks": ["Plane-wave PAW DFT, with one adsorbate in a periodic slab's cell. A learned potential proposed the poses, r²SCAN+rVV10 relaxed the best, and the other functionals took its lowest structure, which they relaxed again on metals and left as it was elsewhere, so another form may be lower in them. Each value is for the lowest structure found in which the adsorbate stays whole, counted from the clean slab and the free adsorbate, and is negative for binding. A member that reacted in every start, or in effect in its lowest structure, is missing. Reactions weren't searched for and no barrier was calculated, so a member with no remark on a lower product may be only metastable too. Members can also differ in their cell, as each one's coverage shows, and unlike surfaces in their slab's thickness and in how fully they're ended."], "members": [{"member": "H2O", "note": "0.9 per nm²; O bonded to the surface's Ga at 2.19 Å, hydrogen-bonded, reaching below the outermost atoms; counted from a metastable form of the clean slab; its class is unchecked against measurements", "r²SCAN+rVV10": -1.09, "rev-vdW-DF2": -0.89, "RPBE-D3": -0.73, "HSE06-D3": -0.95, "ωB97M-V": -0.98}, {"member": "MeOH", "note": "0.9 per nm²; O bonded to the surface's Ga at 2.14 Å, hydrogen-bonded; counted from a metastable form of the clean slab; the search also met a lower product of a reaction, at -1.23 eV in r²SCAN+rVV10; its class is unchecked against measurements", "r²SCAN+rVV10": -1.03, "rev-vdW-DF2": -0.86, "RPBE-D3": -0.73, "HSE06-D3": -0.9, "ωB97M-V": -0.97}, {"member": "EtOH", "note": "0.9 per nm²; O bonded to the surface's Ga at 2.19 Å, hydrogen-bonded, reaching below the outermost atoms; counted from a metastable form of the clean slab; its class is unchecked against measurements", "r²SCAN+rVV10": -1.16, "rev-vdW-DF2": -0.89, "RPBE-D3": -0.79, "HSE06-D3": -1.0, "ωB97M-V": -1.11}, {"member": "iPrOH", "note": "0.9 per nm²; O bonded to the surface's Ga at 2.11 Å, hydrogen-bonded; counted from a metastable form of the clean slab; its class is unchecked against measurements", "r²SCAN+rVV10": -1.14, "rev-vdW-DF2": -0.94, "RPBE-D3": -0.84, "HSE06-D3": -1.03, "ωB97M-V": -1.11}], "agreement": {"margin": 0.05, "all methods": {"on_each_member's_sign": {"agree": 4, "disagree": 0}, "on_each_pair's_order": {"agree": 1, "disagree": 0, "too_close_to_tell": 5}}, "rev-vdW-DF2 against r²SCAN+rVV10": {"on_each_member's_sign": {"agree": 4, "disagree": 0}, "on_each_pair's_order": {"agree": 1, "disagree": 0, "too_close_to_tell": 5}, "mean_difference": 0.21, "mean_absolute_difference_as_percent_of_the_mean_size": 19.0, "mean_absolute_difference_in_changes_between_members_as_percent_of_their_mean_size": 68.2}, "RPBE-D3 against r²SCAN+rVV10": {"on_each_member's_sign": {"agree": 4, "disagree": 0}, "on_each_pair's_order": {"agree": 3, "disagree": 0, "too_close_to_tell": 3}, "mean_difference": 0.333, "mean_absolute_difference_as_percent_of_the_mean_size": 30.1, "mean_absolute_difference_in_changes_between_members_as_percent_of_their_mean_size": 61.4}, "HSE06-D3 against r²SCAN+rVV10": {"on_each_member's_sign": {"agree": 4, "disagree": 0}, "on_each_pair's_order": {"agree": 2, "disagree": 0, "too_close_to_tell": 4}, "mean_difference": 0.135, "mean_absolute_difference_as_percent_of_the_mean_size": 12.2, "mean_absolute_difference_in_changes_between_members_as_percent_of_their_mean_size": 36.4}, "ωB97M-V against r²SCAN+rVV10": {"on_each_member's_sign": {"agree": 4, "disagree": 0}, "on_each_pair's_order": {"agree": 3, "disagree": 0, "too_close_to_tell": 3}, "mean_difference": 0.0625, "mean_absolute_difference_as_percent_of_the_mean_size": 5.7, "mean_absolute_difference_in_changes_between_members_as_percent_of_their_mean_size": 56.8}}}]}